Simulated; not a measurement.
{"reaction": "SiHCl3 + CF3 → SiCl3 + CHF3", "what": "Abstraction in the gas: CF3 takes H from Si.", "about": "One reaction of two uncharged molecules in the gas. The first is a precursor for atomic layer or chemical vapour deposition, a fragment of one or the product of its earlier exchanges, and the other a co-reactant, etchant, by-product or radical that it may meet. Such reactions run where doses overlap, and are only analogues of those on a surface. The reaction was listed by rule, so the same pair may react faster in another way, and its molecules may never have been made. Each is taken as a monomer, though some, such as BH3 and many of Al's, dimerise. Formulas show which atoms are joined, and no multiple bonds.", "method": {"program": "PySCF 2.15.1, in Gaussian basis sets with density fitting. Elements beyond Kr have scalar-relativistic core potentials, and lighter ones no relativity.", "search": "The learned potential OrbMol-v2 searched each molecule's shapes, conformers and spins. It sought the path from random guesses with the bonds half made, and by drawing the free molecules together, and followed each saddle down on both sides. Isomers of one complex are taken to interconvert freely.", "structures": "The lowest few forms of each molecule and the lowest path's saddles were relaxed in ωB97X-D3(BJ), in def2-TZVP with def2-SVP on C and H. So were that path's intermediates, and the reactants' complex and the deepest one where the potential binds them by over 34 kJ/mol, in one whole spin. That functional also gave the harmonic vibrations (by finite differences), the dipoles, the Mayer bond orders and the Hirshfeld charges, whose free atoms are spherical, spin-restricted Hartree–Fock ones.", "energies": "Single points on those structures in def2-TZVPD, with no counterpoise correction. ωB97M-V is the main method, and each molecule has the spin that is lowest in it. Open shells are unrestricted, and so is a singlet saddle, pair's complex or molecule with a partly filled d shell, where ωB97X-D3(BJ) finds that lower. Those states were tested for stability only in that functional, from which the others start. The d⁰ molecules of Cr, Ru and Os were tested too, unless a doubt says otherwise, but are taken as open shells only where all four functionals prefer that by 8 kJ/mol or more, since exact exchange favours it. Other singlet molecules are restricted and untested. r²SCAN has no exact exchange, and usually puts barriers too low. Spin–orbit coupling is left out, but for the levels of free O, OH and halogen atoms, which are from separate first-order PBE0 runs in our DFT code.", "CCSD(T)": "On restricted Hartree–Fock orbitals with a frozen core, in def2-TZVPP, plus MP2's change on going to def2-QZVPP. It isn't extrapolated to a complete basis. Transition metals' outer s and p shells, and the d shells of Ga to Br and In to I, are correlated in these valence bases with no counterpoise correction, which overbinds their saddles and complexes (by up to 26 kJ/mol, or 39%, in a few tests in MP2).", "thermal_terms": "Ideal gases at 1 bar, of rigid rotors with unscaled harmonic vibrations, each in one conformer. The entropy of modes under about 100 cm⁻¹ is damped by Grimme's formula. All the methods share these terms.", "rates": "Transition-state theory from the free reactants over each saddle, with Eckart's tunnelling. That is in series with their meeting, as hard spheres 5 Å across, and with the products' parting, by detailed balance with such a meeting (or for a single product, with its falling apart at kT/h). They're forward rates, in the limit of high pressure, with any complex in a steady state. An error of 10 kJ/mol changes one eightfold at 300 °C. The shared entropies' error can be tenfold too, and isn't in the spread."}, "known_errors": ["Against measurements on small molecules, ωB97M-V missed three of our five marks. Its reaction enthalpies are off by 7 kJ/mol on average (8%) in 27 cases with no transition metal, which passed, and by 20 (24%) in 14 with one, which missed. Its 16 rates of abstraction are off threefold on average, which passed. Its 12 other rates are off twentyfold, and their changes between like cases by 106%, which missed. The worst are its only two of transition metals: Ti(NMe2)4 with NH3 is ten million times too slow, for no known reason, and Fe(CO)4 with H2, which changes spin, 20,000 times too fast. Its 20 activation energies are off by 7 kJ/mol (42%), which missed. In that order CCSD(T), which lacks that Ti case, is off by 6%, 16%, elevenfold, eightfold and 21%. Four more cases have no calculated rate. Nearly all the rates are of silanes and germanes, and none is of Mo, W, Ru, Rh or Ir, nor of an exchange between centres, a silylation, an addition to an oxo or a transfer of O.", "In 47 random cases with a rate, most of them small, a separate search from other random starts gave one over ten times higher in 1 (2%), by 300,000 times, and over ten times lower in 2.", "DFT refines only the potential's lowest saddle for a stage, unless that fails. "], "molecules": {"SiHCl3": {"spin": "singlet", "reacting_bonds": ["Si–H 1.47 Å, order 0.94"], "charges_e": ["Si +0.35"], "dipole_D": 0.83, "symmetry_number": 3}, "CF3": {"spin": "doublet", "dipole_D": 0.29, "symmetry_number": 3}, "SiCl3": {"spin": "doublet", "dipole_D": 0.59, "symmetry_number": 3}, "CHF3": {"spin": "singlet", "reacting_bonds": ["C–H 1.10 Å, order 0.99"], "charges_e": ["C +0.21"], "dipole_D": 1.66, "symmetry_number": 3}}, "reaction_enthalpy_at_298_K_kJ_mol": {"ωB97M-V": -56.9, "PW6B95-D3(BJ)": -59.6, "PBE0-D3(BJ)": -60.2, "r²SCAN-D4": -55.6, "CCSD(T)": -58.1, "range": "4.6 kJ/mol, 8% of their mean size", "signs": "agree"}, "of_which_zero_point_kJ_mol": 10.4, "reaction_entropy_at_298_K_J_mol_K": 0.7, "ωB97M-V_reaction_free_energy_at_1_bar_kJ_mol": {"100 °C": -57.1, "200 °C": -57.0, "300 °C": -56.7, "400 °C": -56.4}, "paths": [{"whole_spin": "doublet", "tries": 192, "path": "The lowest found. A lower one may exist.", "stages": [{"saddle_between": "the reactants' complex and the products' complex, by descents in DFT", "imaginary_mode_cm-1": "1145i", "enthalpy_over_the_free_reactants_at_298_K_kJ_mol": {"ωB97M-V": 19.5, "PW6B95-D3(BJ)": 13.6, "PBE0-D3(BJ)": 7.1, "r²SCAN-D4": 5.7, "CCSD(T)": 27.0, "range": "21.3 kJ/mol, 146% of their mean size", "signs": "agree"}, "of_which_zero_point_kJ_mol": -7.7, "entropy_at_298_K_J_mol_K": -143.4, "parting": ["Si–H 1.60 Å, order 0.68"], "forming": ["C–H 1.55 Å, order 0.31"], "charge_on_the_first_reactants_atoms_e": 0.0, "spin_on_them": 0.37, "structure_Å": "Cl 0.00 0.00 0.00; Si -1.13 -1.05 -1.32; H -1.66 -0.05 -2.46; Cl -2.72 -1.87 -0.35; Cl -0.01 -2.51 -2.17; F -3.00 0.25 -4.35; C -2.18 0.92 -3.55; F -2.82 1.92 -2.96; F -1.13 1.37 -4.24"}]}], "rates": {"°C": [100, 200, 300, 400], "log10_rate_constant_cm3_per_molecule_and_s": {"ωB97M-V": [-16.4, -15.9, -15.6, -15.3], "PW6B95-D3(BJ)": [-15.6, -15.3, -15.0, -14.8], "PBE0-D3(BJ)": [-14.8, -14.6, -14.5, -14.3], "r²SCAN-D4": [-14.7, -14.5, -14.4, -14.3], "CCSD(T)": [-17.5, -16.7, -16.2, -15.9], "range": [2.8, 2.2, 1.8, 1.6]}, "ωB97M-V_log10_chance_per_collision": [-6.9, -6.5, -6.2, -5.9], "ωB97M-V_limited_at_300_°C_by": "a saddle", "ωB97M-V_tunnelling_factor_at_the_highest_saddle": [2.2, 1.7, 1.4, 1.3]}, "run_times": ["search over shapes, conformers and spins, with the learned potential OrbMol-v2, 4 runs (4 to 5 atoms): 11 to 15 s each on 4 vCPUs (AMD EPYC, Intel Xeon).", "ωB97X-D3(BJ) relaxations and vibrations, and single points in four functionals, in PySCF (5 atoms): 83 s on 8 vCPUs (Intel Xeon).", "ωB97X-D3(BJ) relaxations and vibrations, and single points in four functionals, in PySCF, 3 runs (4 to 5 atoms): 54 to 217 s each on 4 vCPUs (AMD EPYC).", "search for a reaction's path, with the learned potential OrbMol-v2, 2 runs (9 atoms): 203 to 220 s each on 16 vCPUs (AMD EPYC).", "ωB97X-D3(BJ) saddle search and vibrations, and single points in four functionals, in PySCF (9 atoms): 1,440 s on 8 vCPUs (AMD EPYC).", "CCSD(T) in a triple-zeta basis, and MP2 in that and a quadruple-zeta one, in PySCF (9 atoms): 4,086 s on 32 vCPUs (AMD EPYC).", "CCSD(T) in a triple-zeta basis, and MP2 in that and a quadruple-zeta one, in PySCF, 3 runs (4 to 5 atoms): 69 to 154 s each on 4 vCPUs (AMD EPYC).", "CCSD(T) in a triple-zeta basis, and MP2 in that and a quadruple-zeta one, in PySCF (4 atoms): 302 s on 8 vCPUs (AMD EPYC)."]}